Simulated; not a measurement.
{"material": "P4/mmm SrNb₄O₆(001) on F-43m CdTe(100)", "family": "metals on semiconductors and insulators", "design": {"substrate": "CdTe", "film": "SrNb4O6", "fit": 1}, "method": "One abrupt interface between two stoichiometric slabs in vacuum, at 0 K, with the film strained to the substrate. Indices are on the axes of each space group's standard setting. Each crystal was relaxed beforehand in r²SCAN+rVV10 in VASP. The learned potential PET-MAD ranked its faces and endings, and with D3 chose the arrangement, and but for magnetic metals and some other magnets set the film's thinning and inner displacements and each slab's far face, which DFT holds as they are. r²SCAN+rVV10 in our DFT code (PAW, 480 eV, dipole correction) relaxed up to 6 Å on each side of the interface, and the same atoms of each slab alone, for up to three pairs of endings. The values are those of the pair with the highest work of separation less the cost of its two cuts, which is the potential's less what the bare slabs gain in DFT. Band edges are those of the unstrained bulk crystals in HSE06, plus any spin–orbit shift from r²SCAN in VASP, lined up by the atoms' potentials in each slab's middle, and followed to the interface along any field there.", "check_against_measurements": {"summary": "The barriers were compared with published measurements on 249 pairs, whatever face was measured and with a pair's two barriers related by its measured gap, and were 0.45 eV off for electrons and 0.53 for holes (root mean square), with the largest misses on wide gaps. Their differences between two substrates under one metal beat predicting none, though for electrons only narrowly without the gaps of over 5 eV, but those between two metals on one substrate didn't: they were 0.44 eV off against 0.38, though 70% of those measured at 0.2 eV or more had the right sign. The works were compared with those of 62 pairs, mostly from liquid drops on ceramics or glass and then raised by 28% (the median by which the solid metals' calculated surface energies exceed their liquids' measured surface tensions), and were 0.76 J/m² too high on average, most of all on nitrides, SiC and diamond, and their differences were worse than predicting none (1.04 against 0.54 J/m²). The dipole is unchecked. Where two metals' barriers were calculated to differ by 0.65 eV or more, the measured difference was typically a third of that, so a ranking of metals is the calculation's, and may not hold in real contacts. The 25 electron barriers that were calculated at 0.6 eV or less, with 1.5 eV or more for holes, were 0.5 eV too low on average. About a fifth of the library was added after this comparison: most of its magnets, ordered alloys and semimetals, every crystal of over 24 atoms, and those with Pr, Nd or a noble gas. Eleven electron barriers with those metals, seven of them Cr's, were then 0.77 eV off, or 0.43 without Cr on BN, which was 2.2 eV too low. Three more were stopped unfinished.", "properties": {"electron barrier": {"bar": "missed, with an error in a change of substrate of 0.63 eV, against a bar of 0.40 and 1.31 for predicting no change", "least_change_taken_as_resolved": "0.65 eV"}, "hole barrier": {"bar": "missed, with an error in a change of substrate of 0.80 eV, against a bar of 0.40 and 1.71 for predicting no change", "least_change_taken_as_resolved": "0.8 eV"}}, "failed": {"a barrier's change between two metals on one substrate": "an error of 0.44 eV, against a bar of 0.40 and 0.38 for predicting no change", "work of separation": "an error in a change of 1.04 J/m², against a bar of 0.45 and 0.54 for predicting no change"}}, "known_limit": "Against measurements of liquid metals on crystals with a gap, this method's works of separation did worse than predicting no change. They are those of ideal, clean faces, and can be many times the measured ones, above all on diamond, SiC and nitrides. Our DFT code often warns that a k-mesh, which is shifted off Γ, lacks the crystal's symmetry. For 107 bulk crystals with that warning, the HSE06 gaps were within 0.1 eV of VASP's. Its effect on the slabs is untested.", "warnings": ["Nothing tests how far the two crystals would react in time, or whether this interface could be grown. Other faces, endings or oxygen contents can give very different values."], "caution": "Some of these results are doubtful; see the notes after them.", "substrate": {"formula": "CdTe", "space_group": "F-43m", "lattice_lengths_A": [6.527, 6.527, 6.527], "face": "(100)", "cells_in_the_ending": 2, "outer_planes_before_relaxing": "Cd, Te₂ at 1.6 Å", "on_the_relaxed_bare_face": "each element's outermost atom lies at a depth of 0.0 Å for Cd and 0.0 Å for Te", "hse06_gap_eV": 1.29, "r2scan_rvv10_gap_without_spin_orbit_coupling_eV": 1.17, "spin_orbit_coupling_included": true, "bare_ionisation_energy_eV": 5.28, "bare_electron_affinity_eV": 3.99}, "film": {"formula": "SrNb4O6", "space_group": "P4/mmm", "lattice_lengths_A": [4.162, 4.162, 16.19], "face": "(001)", "cells_in_the_ending": 1, "outer_planes_before_relaxing": "SrO, NbO₂ at 2.0 Å", "on_the_relaxed_bare_face": "each element's outermost atom lies at a depth of 0.0 Å for O, 0.2 Å for Sr and 1.9 Å for Nb", "note": "The lattice lengths are the unstrained crystal's, and the bare levels the strained film's.", "bare_work_function_eV": 2.01}, "fit": "5 cells of SrNb₄O₆(001) on 4 of CdTe(100), with [2-10] along [01-1], in 85.2 Å² and 166 atoms; the film is strained by −0.8% and −0.8% in the plane and +0.6% along its normal", "values": {"electron_barrier_eV": 0.36, "hole_barrier_eV": 0.93, "work_of_separation_J_per_m2": 0.86, "shortest_distance_across_A": 2.55, "interface_dipole_eV": -2.34}, "standard_errors": {}, "definitions": {"electron_barrier_eV": "The substrate's conduction edge less the Fermi level.", "hole_barrier_eV": "The Fermi level less the substrate's valence edge.", "work_of_separation_J_per_m2": "The energy to part the interface into two relaxed slabs, with the film still strained.", "shortest_distance_across_A": "The shortest distance between an atom of the substrate and one of the film.", "interface_dipole_eV": "How far joining raises the film's levels against the substrate's, from where a common vacuum level puts them."}, "search": ["the learned potential PET-MAD, with D3's dispersion, relaxed 32 placings of 4 pairs of endings, and has a work of separation of 0.86 J/m² for this one", "CdTe(100) is made neutral by a partly filled outer plane, and ends, before relaxing and in 2 cells of its face, in Cd, Te₂ at 1.6 Å", "SrNb₄O₆ ends, before relaxing and in one cell of its face, in SrO, NbO₂ at 2.0 Å"], "other_endings": ["in the same DFT with CdTe ending in Te, Cd₂ at 1.6 Å, which ranks 0.18 J/m² behind: electron barrier −0.12 eV, hole barrier 1.41 eV, dipole −2.82 eV and work of separation 0.94 J/m², with a bare ionisation energy of 6.25 eV for CdTe and O–Te nearest across (its joined cell's furthest atom, of Cd, moved 1.38 Å; less sure, for charge in r²SCAN's own bands, a negative barrier, a rearranged joined cell and the start of a reaction or of mixing)", "in the same DFT with SrNb₄O₆ ending in NbO₂, Nb₂O at 2.2 Å, which ranks 0.30 J/m² behind: electron barrier −0.21 eV, hole barrier 1.50 eV, dipole −0.87 eV and work of separation 0.58 J/m², with a bare work function of 2.91 eV for SrNb₄O₆ and O–Cd nearest across (its joined cell's furthest atom, of Cd, moved 1.45 Å; less sure, for charge in r²SCAN's own bands, a negative barrier, a rearranged joined cell and a rearranged bare slab)"], "bonding": "shortest distance across 2.55 Å (O–Cd, the film's atom first); contacts within 1.17 times their covalent radii and 0.7 Å of both atoms' shortest: Sr–Te 7.0 per nm² at 3.21–3.62 Å", "structure": {"cell_A": [[0.0, 9.23, 0.0], [-9.23, 0.0, 0.0], [0.0, 0.0, 50.4]], "symbols": "Cd Te Te Cd Cd Te Te Cd Cd Te Te Cd Cd Te Te Cd Cd Te Te Cd Cd Te Te Cd Cd Te Te Cd Cd Te Te Cd Cd Te Te Cd Cd Te Te Cd Cd Te Te Cd Cd Te Te Cd Cd Te Te Cd Cd Te Te Cd O O Nb Nb Nb O Nb O O O Nb Nb Nb O O Sr O Nb O O O Sr O O Nb Nb Nb O Nb O O O Nb Nb Nb O O Sr O Nb O O O Sr O O Nb Nb Nb O Nb O O O Nb Nb Nb O O Sr O Nb O O O Sr O O Nb Nb Nb O Nb O O O Nb Nb Nb O O Sr O Nb O O O Sr O O Nb Nb Nb O Nb O O O Nb Nb Nb O O Sr O Nb O O O Sr", "substrate_atoms": 56, "positions_from_the_learned_potential_A": [[-6.93, 2.3, 6.73], [-0.32, 2.31, 6.77], [-8.91, 6.92, 6.77], [-4.61, 4.62, 8.45], [-9.23, 4.62, 8.45], [-6.92, 4.6, 10.1], [-2.31, 4.63, 10.1], [-2.31, 6.92, 11.72], [-2.31, 2.31, 11.72], [0.0, 2.31, 13.35], [-0.0, 6.92, 13.35], [-0.0, 0.0, 14.98], [0.0, 4.62, 14.98], [-6.92, 4.62, 16.62], [-2.31, 4.62, 16.62], [-2.31, 6.92, 18.25], [-2.31, 2.31, 18.25], [-0.0, 2.31, 19.88], [-0.0, 6.92, 19.88], [-0.0, 0.0, 21.51], [0.0, 4.62, 21.51], [-6.94, 4.6, 23.18], [-2.29, 4.57, 23.2], [-6.93, 2.3, 24.76], [-6.89, 6.91, 24.73], [-9.22, 2.47, 26.5], [-9.21, 7.74, 26.37], [-9.16, 5.14, 26.99], [-2.31, 6.92, 6.73], [-4.94, 6.93, 6.77], [-4.3, 2.31, 6.77], [-9.23, 0.0, 8.45], [-4.62, 0.0, 8.45], [-2.31, 9.22, 10.1], [-6.92, 0.01, 10.1], [-6.92, 2.31, 11.72], [-6.92, 6.92, 11.72], [-4.62, 6.92, 13.35], [-4.62, 2.31, 13.35], [-4.62, 4.62, 14.98], [-4.62, 0.0, 14.98], [-2.31, 0.0, 16.62], [-6.92, 0.0, 16.62], [-6.92, 2.31, 18.25], [-6.92, 6.92, 18.25], [-4.62, 6.92, 19.88], [-4.62, 2.31, 19.88], [-4.62, 4.62, 21.51], [-4.62, 0.0, 21.51], [-2.33, 0.01, 23.18], [-6.91, 9.23, 23.17], [-2.32, 6.92, 24.7], [-2.32, 2.28, 24.85], [-4.55, 6.1, 26.47], [-4.67, 2.11, 26.47], [-5.0, 8.69, 27.02], [-2.58, 2.29, 43.67], [-3.51, 8.76, 43.66], [-1.66, 0.45, 43.54], [-2.58, 2.28, 41.62], [-3.51, 8.75, 41.62], [-4.43, 1.37, 41.44], [-1.66, 0.44, 39.42], [-2.59, 2.29, 39.42], [-3.51, 8.75, 39.42], [-4.43, 1.37, 37.38], [-2.59, 2.29, 37.28], [-3.51, 8.75, 37.28], [-1.66, 0.44, 35.32], [-2.58, 2.29, 35.15], [-3.51, 8.75, 35.15], [-4.43, 1.35, 33.35], [-1.56, 0.3, 33.2], [-1.65, 0.37, 31.25], [-2.59, 2.31, 31.57], [-3.51, 8.67, 31.35], [-1.94, 0.73, 29.42], [-4.37, 1.47, 29.64], [-8.12, 4.14, 43.67], [-9.05, 1.37, 43.66], [-7.2, 2.3, 43.54], [-8.12, 4.13, 41.62], [-9.05, 1.37, 41.62], [-0.74, 3.21, 41.44], [-7.2, 2.29, 39.42], [-8.12, 4.14, 39.42], [-9.05, 1.37, 39.42], [-0.74, 3.21, 37.38], [-8.12, 4.14, 37.28], [-9.05, 1.37, 37.28], [-7.2, 2.29, 35.32], [-8.12, 4.14, 35.15], [-9.05, 1.37, 35.15], [-0.71, 3.18, 33.36], [-7.28, 2.33, 33.25], [-7.21, 2.28, 31.31], [-8.09, 4.13, 31.27], [-9.03, 1.34, 31.2], [-6.96, 2.23, 29.41], [-0.94, 3.1, 29.57], [-0.74, 7.83, 43.67], [-1.67, 5.06, 43.66], [-9.05, 5.99, 43.54], [-0.74, 7.82, 41.62], [-1.66, 5.06, 41.62], [-2.59, 6.91, 41.44], [-9.05, 5.98, 39.42], [-0.74, 7.83, 39.42], [-1.66, 5.06, 39.42], [-2.59, 6.91, 37.38], [-0.74, 7.83, 37.28], [-1.66, 5.06, 37.28], [-9.05, 5.98, 35.32], [-0.74, 7.83, 35.15], [-1.66, 5.06, 35.15], [-2.57, 6.89, 33.38], [-8.95, 6.1, 33.1], [-9.0, 5.96, 31.15], [-0.7, 7.8, 30.97], [-1.68, 5.1, 31.41], [-0.13, 5.5, 29.24], [-2.49, 6.72, 29.39], [-6.28, 0.45, 43.67], [-7.2, 6.91, 43.66], [-5.35, 7.84, 43.54], [-6.27, 0.44, 41.62], [-7.2, 6.91, 41.62], [-8.12, 8.75, 41.44], [-5.36, 7.83, 39.42], [-6.28, 0.44, 39.42], [-7.2, 6.91, 39.42], [-8.13, 8.75, 37.38], [-6.28, 0.44, 37.28], [-7.2, 6.91, 37.28], [-5.36, 7.83, 35.32], [-6.28, 0.44, 35.15], [-7.2, 6.91, 35.15], [-8.1, 8.74, 33.38], [-5.46, 7.65, 33.12], [-5.36, 7.82, 31.18], [-6.3, 0.43, 31.47], [-7.2, 6.87, 30.89], [-5.4, 8.39, 29.26], [-7.96, 8.98, 29.4], [-4.43, 5.99, 43.67], [-5.36, 3.22, 43.66], [-3.51, 4.14, 43.54], [-4.43, 5.98, 41.62], [-5.36, 3.21, 41.62], [-6.28, 5.06, 41.44], [-3.51, 4.14, 39.42], [-4.43, 5.98, 39.42], [-5.35, 3.21, 39.42], [-6.28, 5.06, 37.38], [-4.43, 5.98, 37.28], [-5.36, 3.22, 37.28], [-3.51, 4.14, 35.32], [-4.43, 5.98, 35.15], [-5.36, 3.22, 35.15], [-6.27, 5.06, 33.39], [-3.62, 4.35, 33.25], [-3.49, 4.16, 31.34], [-4.45, 6.0, 30.98], [-5.34, 3.24, 31.38], [-3.37, 3.97, 29.43], [-6.14, 4.75, 29.41]], "relaxed_positions_A": [[-6.93, 2.3, 6.73], [-0.32, 2.31, 6.77], [-8.91, 6.92, 6.77], [-4.61, 4.62, 8.45], [-9.23, 4.62, 8.45], [-6.92, 4.6, 10.1], [-2.31, 4.63, 10.1], [-2.31, 6.92, 11.72], [-2.31, 2.31, 11.72], [0.0, 2.31, 13.35], [0.0, 6.92, 13.35], [0.0, 0.0, 14.98], [0.0, 4.62, 14.98], [-6.92, 4.62, 16.62], [-2.31, 4.62, 16.62], [-2.31, 6.92, 18.25], [-2.31, 2.31, 18.25], [0.0, 2.31, 19.88], [0.0, 6.92, 19.88], [0.0, 0.0, 21.51], [0.0, 4.62, 21.51], [-6.92, 4.8, 23.24], [-2.28, 4.6, 23.14], [-6.79, 2.36, 24.64], [-7.03, 7.07, 25.09], [-9.1, 2.58, 26.43], [-9.5, 7.92, 26.43], [-9.84, 5.23, 26.81], [-2.31, 6.92, 6.73], [-4.94, 6.93, 6.77], [-4.3, 2.31, 6.77], [-9.23, 0.0, 8.45], [-4.62, 0.0, 8.45], [-2.31, 9.22, 10.1], [-6.92, 0.01, 10.1], [-6.92, 2.31, 11.72], [-6.92, 6.92, 11.72], [-4.62, 6.92, 13.35], [-4.62, 2.31, 13.35], [-4.62, 4.62, 14.98], [-4.62, 0.0, 14.98], [-2.31, 0.0, 16.62], [-6.92, 0.0, 16.62], [-6.92, 2.31, 18.25], [-6.92, 6.92, 18.25], [-4.62, 6.92, 19.88], [-4.62, 2.31, 19.88], [-4.62, 4.62, 21.51], [-4.62, 0.0, 21.51], [-2.33, 0.1, 23.1], [-6.95, 9.23, 23.11], [-2.43, 7.03, 24.64], [-2.3, 2.33, 24.9], [-3.61, 5.55, 26.78], [-4.61, 1.69, 26.39], [-5.18, 8.05, 26.76], [-2.53, 2.17, 43.64], [-3.45, 8.63, 43.64], [-1.6, 0.33, 43.51], [-2.52, 2.16, 41.59], [-3.45, 8.63, 41.59], [-4.37, 1.25, 41.41], [-1.6, 0.32, 39.39], [-2.53, 2.17, 39.39], [-3.45, 8.63, 39.39], [-4.38, 1.25, 37.35], [-2.53, 2.17, 37.25], [-3.45, 8.63, 37.25], [-1.6, 0.32, 35.29], [-2.53, 2.17, 35.12], [-3.45, 8.63, 35.12], [-4.37, 1.27, 33.25], [-1.46, 0.23, 33.22], [-1.55, 0.35, 31.27], [-2.47, 2.19, 31.55], [-3.42, 8.59, 31.43], [-1.89, 0.46, 29.42], [-4.29, 1.26, 29.55], [-8.06, 4.02, 43.64], [-8.99, 1.25, 43.64], [-7.14, 2.18, 43.51], [-8.06, 4.01, 41.59], [-8.99, 1.25, 41.59], [-0.68, 3.09, 41.41], [-7.14, 2.17, 39.39], [-8.07, 4.02, 39.39], [-8.99, 1.25, 39.39], [-0.68, 3.09, 37.35], [-8.07, 4.02, 37.25], [-8.99, 1.25, 37.25], [-7.14, 2.17, 35.29], [-8.06, 4.02, 35.12], [-8.99, 1.25, 35.12], [-0.64, 3.14, 33.29], [-7.24, 2.19, 33.22], [-7.12, 2.21, 31.25], [-8.04, 4.01, 31.21], [-8.97, 1.28, 31.12], [-6.82, 2.08, 29.38], [-0.9, 3.09, 29.49], [-0.68, 7.71, 43.64], [-1.61, 4.94, 43.64], [-8.99, 5.87, 43.51], [-0.68, 7.7, 41.59], [-1.61, 4.94, 41.59], [-2.53, 6.78, 41.41], [-8.99, 5.86, 39.39], [-0.68, 7.71, 39.39], [-1.6, 4.94, 39.39], [-2.53, 6.79, 37.35], [-0.68, 7.71, 37.25], [-1.61, 4.94, 37.25], [-8.99, 5.86, 35.29], [-0.68, 7.71, 35.12], [-1.61, 4.94, 35.12], [-2.48, 6.81, 33.27], [-8.92, 5.91, 33.12], [-8.93, 5.88, 31.12], [-0.6, 7.75, 31.12], [-1.63, 4.95, 31.4], [-0.13, 5.57, 29.3], [-2.34, 7.11, 29.3], [-6.22, 0.33, 43.64], [-7.15, 6.79, 43.64], [-5.3, 7.72, 43.51], [-6.22, 0.32, 41.59], [-7.14, 6.79, 41.59], [-8.07, 8.63, 41.41], [-5.3, 7.71, 39.39], [-6.22, 0.32, 39.39], [-7.14, 6.79, 39.39], [-8.07, 8.63, 37.35], [-6.22, 0.32, 37.25], [-7.14, 6.79, 37.25], [-5.3, 7.71, 35.29], [-6.22, 0.32, 35.12], [-7.14, 6.79, 35.12], [-8.03, 8.63, 33.27], [-5.37, 7.54, 33.15], [-5.28, 7.7, 31.18], [-6.21, 0.33, 31.44], [-7.13, 6.79, 30.97], [-5.22, 8.13, 29.31], [-7.76, 8.88, 29.21], [-4.37, 5.87, 43.64], [-5.3, 3.1, 43.64], [-3.45, 4.02, 43.51], [-4.37, 5.86, 41.59], [-5.3, 3.09, 41.59], [-6.22, 4.94, 41.41], [-3.45, 4.02, 39.39], [-4.37, 5.86, 39.39], [-5.3, 3.09, 39.39], [-6.22, 4.94, 37.35], [-4.37, 5.86, 37.25], [-5.3, 3.1, 37.25], [-3.45, 4.02, 35.29], [-4.37, 5.86, 35.12], [-5.3, 3.1, 35.12], [-6.21, 4.94, 33.28], [-3.56, 4.14, 33.24], [-3.42, 4.08, 31.3], [-4.36, 5.87, 31.02], [-5.31, 3.14, 31.42], [-3.45, 3.63, 29.47], [-5.87, 4.51, 29.07]], "largest_force_eV_per_A": 0.047}, "notes_on_the_results": {"warnings": ["CdTe's bare levels, and so the dipole, are those of its partly filled plane, and may be far from a real surface's. So may the line-up, where the crystals hardly bond.", "The joined cell has rearranged, moving an atom of Cd in CdTe by 1.8 Å, and another search could end elsewhere.", "Alone, the slab of CdTe has rearranged, moving an atom of Cd by 1.5 Å. Its bare levels are that slab's, and the work is measured against it."]}, "run_times": ["structure search with the learned potential PET-MAD and D3 (166 atoms): 514 s on 16 vCPUs (AMD EPYC).", "r²SCAN+rVV10 potentials and edges of a bulk crystal in our DFT code (2 atoms): 4 s on 16 vCPUs (AMD EPYC).", "HSE06 band edges of a bulk crystal in our DFT code (2 atoms): 9 s on 16 vCPUs (AMD EPYC).", "r²SCAN+rVV10 relaxation of a slab in our DFT code, 4 runs (56 to 166 atoms): 142 to 1,911 s each on 16 vCPUs (Intel Xeon).", "r²SCAN+rVV10 single point of a slab in our DFT code, 2 runs (166 atoms): 458 to 686 s each on 60 vCPUs (Intel Xeon).", "r²SCAN+rVV10 single point of a slab in our DFT code, 2 runs (56 atoms): 131 to 173 s each on 16 vCPUs (Intel Xeon).", "r²SCAN+rVV10 relaxation of a slab in our DFT code, 5 runs (110 to 166 atoms): 553 to 8,216 s each on 16 vCPUs (Intel Xeon).", "r²SCAN+rVV10 single point of a slab in our DFT code, 2 runs (110 atoms): 718 to 772 s each on 16 vCPUs (Intel Xeon).", "r²SCAN+rVV10 single point of a slab in our DFT code (166 atoms): 927 s on 60 vCPUs (AMD EPYC)."]}